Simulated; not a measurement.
{"formula": "AcBiO4", "space_group": "P2_1/c", "property": "orbital make-up of the electronic states", "method": {"name": "r²SCAN, with Löwdin's projections of the states", "program": "our DFT code", "known_error": "In our tests on 61 crystals, our DFT code and VASP agreed within 0.05 eV on a centre and 1 point on a share nine times in ten, but another choice of orbitals often changes a share by 10 to 60% of itself, and typically moves a centre by 0.1 eV, or by 0.3 for an early metal's d and 0.7 for a metal's p."}, "notes": ["Our DFT code projects the states on free atoms' orbitals, made orthogonal by Löwdin's method, and our own script averages over energy, so counts and shares are approximate.", "A shell's centre is the mean energy of the middle 80% of its filled states, over all its element's atoms, and its marks are the means around their 10% and 90% points. Its count includes its share of the bonds, so a formally empty shell has one too.", "What a shell has below the lowest energy that is counted, as in the 2s bands of N, O and F, is left out, so its count can be short.", "Energies are from the valence-band top, and states are counted down to −12 eV, or −17 for Bi 6s. A shell may have gaps between its marks, so its centre is a mean and needn't be a level. Weight in a distant band can pull a mark far out, and the centre too.", "The shares of the highest filled and the lowest empty state are means over any states that are degenerate with them. Those within 0.3 eV can differ, since a flatter band nearby can outweigh that state.", "The rest of the states lies in shells that aren't named, such as most elements' outer s, or in no orbital, as between the atoms. Most metals' empty p shells aren't projected on, so their neighbours' counts and shares take in part of that weight.", "The d shell of Ac is wide enough to take in part of the neighbours' states, so its weight in the filled states can be too high.", "The f shell of Ac is empty in the free atom, so its count is mixed in from other states, and its weight in the filled states depends much on the projection.", "These states are calculated without spin–orbit coupling, which would split Bi 6p.", "The remaining notes are on the crystal's structure and ground state.", "The gap in r²SCAN is typically 20 to 30% too narrow, by our tests."], "structure": {"cell": {"a": 8.007, "b": 5.859, "c": 8.22, "beta": 101.17}, "sites": [["Bi", "4e", 0.1662, 0.2327, 0.3026], ["Ac", "4e", 0.3461, 0.7337, 0.0966], ["O", "4e", 0.0647, 0.5963, 0.7092], ["O", "4e", 0.1737, 0.15, 0.5563], ["O", "4e", 0.34, 0.0066, 0.8635], ["O", "4e", 0.3812, 0.018, 0.3321]], "relaxed_in": "r²SCAN", "starting_structure": "a guess, made by putting other elements into another crystal's structure, and relaxing or resizing it with learned potentials"}, "values": {"filled_shells": {"Bi 6s": {"electrons_per_atom": 1.0, "centre_eV": -8.43, "lower_mark_eV": -10.3, "upper_mark_eV": -6.1}, "Bi 6p": {"electrons_per_atom": 1.1, "centre_eV": -3.63, "lower_mark_eV": -5.3, "upper_mark_eV": -2.2}, "Ac 6d": {"electrons_per_atom": 1.0, "centre_eV": -1.98, "lower_mark_eV": -4.4, "upper_mark_eV": -0.7}, "Ac 5f": {"electrons_per_atom": 0.4, "centre_eV": -1.55, "lower_mark_eV": -6.3, "upper_mark_eV": -0.3}, "O 2p": {"electrons_per_atom": 4.9, "centre_eV": -1.57, "lower_mark_eV": -4.7, "upper_mark_eV": -0.3}}, "shares_within_0.3_eV_of_the_valence_band_top_percent": {"O 2p": 92, "Ac 5f": 2, "Ac 6d": 1, "the rest": 4}, "shares_within_0.3_eV_of_the_conduction_band_bottom_percent": {"O 2p": 60, "Bi 6s": 21, "Bi 6p": 2, "Ac 5f": 2, "Ac 6d": 1, "the rest": 15}, "shares_of_the_highest_filled_state_percent": {"O 2p": 93, "Ac 6d": 2, "Ac 5f": 1, "the rest": 4}, "shares_of_the_lowest_empty_state_percent": {"O 2p": 57, "Bi 6s": 20, "Bi 6p": 2, "Ac 5f": 1, "the rest": 20}}, "ground_state": {"method": "r²SCAN", "program": "our DFT code", "energy_above_hull_meV_per_atom": 0, "magnetic_order": "none"}, "notes_on_the_results": {"notes": ["The remaining notes are on the crystal's structure and ground state.", "An estimate puts this formula's other structure higher. It rests on a stored DFT result in VASP's r²SCAN, shifted by a fit to the scale of our DFT code's r²SCAN. Only the shift depends on a structure that a learned potential relaxed."]}, "run_times": {"this_property": ["Our DFT code, r²SCAN single point with density of states (24 atoms, 60 k-points, 490-point k-mesh for the density of states): 66 s on 16 vCPUs (AMD EPYC)."]}}